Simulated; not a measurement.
{"subject": "Segregation of F to the Σ13 (431)[-111] symmetric tilt boundary of Mo (bcc)", "series": ["Guests at the Σ13 (431)[-111] symmetric tilt boundary of Mo (bcc), in which the guest changes", "F at the grain boundaries of Mo (bcc), in which the boundary changes", "F at the Σ13 (431)[-111] symmetric tilt boundary of bcc metals, in which the host changes"], "method": "Plane-wave PAW r²SCAN, at a cutoff of 570 eV, with no spin–orbit coupling, zero-point energy or entropy. The periodic cell has 160 sites and one guest for every 1.01 nm² of the boundary, 10.3 Å from its images. Its size is fixed, and its second boundary, whose atoms are held, is 12.6 Å away. The learned potential PET-MAD proposed forms at the boundary from 60 starts. r²SCAN relaxed 9 of those forms, mostly the likeliest to be lowest. The perfect crystal, in a cell of 128 sites, was searched likewise. The starts had the guest both on sites and in holes, and an atom that it replaces goes to the perfect crystal. A guest beside a vacancy wasn't tried, and a large one may lie lower there. Relaxations ran to 0.015 eV/Å, looser than the program's default, on 4 k-points with a Gaussian smearing of 0.25 eV. Each energy is a single point on 24 k-points, at a smearing of 0.15 eV, with a search for lower electronic states, extrapolated to no smearing. In those the program solves a few k-points and interpolates to the rest, which isn't its default, and the search's trials take a coarser mesh. The other cells' meshes are about as dense. The other methods are such single points on r²SCAN's lowest structures, scaled to their own volume of Mo: PBEsol (510 eV, lengths × 0.9932) and RPBE (510 eV, lengths × 1.008). Neighbours are an element's atoms up to 1.25 times as far as its nearest. A segregation energy is a form's energy less that of the guest's lowest form in the perfect crystal, so a negative one means that the boundary binds it. Whether the guest would dissolve or precipitate isn't tested.", "known_errors": "In our tests on 14 cases in metals, twice the area moved the lowest segregation energy by 0.04 eV on average (6% of the mean size, and at most 0.20 eV), and the change in the work of separation by 0.05 eV on average (5% of the mean size, and at most 0.39 eV). Harder searches on other potentials found a form over 0.05 eV lower, in the bulk or at the boundary, in none of 40 random cases, and on the faces in 1 of 40.", "lab_check": "This sort missed its lab check, of segregation energies in metals. Differences between guests' enthalpies in one metal were off by 0.43 eV, or 139% of their measured size. The median of three of our higher-energy boundaries stood for a polycrystal. Ours is the lowest site's energy at 0 K, while a measurement is made hot, and averages over many sites.", "clean_boundary": {"method": "r²SCAN", "crystal": "bcc", "sigma": 13, "disorientation_deg": 27.8, "energy_J_m2": 1.931, "excess_volume_A": 0.25, "work_of_separation_J_m2": 4.53, "roomiest_hole_radius_A": 2.06, "roomiest_hole_radius_in_the_bulk_A": 1.76, "repeat_in_coincidence_cells": 1, "found_by": "A search of 2,399 trials on interatomic potentials, ranked by the learned PET-MAD, varied the grains' slide, the boundary's number of atoms and its repeat, at the crystal's composition. r²SCAN relaxed the lowest candidates, and this is the lowest of those that ended soundly, or the simplest that ties with it."}, "in_the_perfect_crystal": [{"form": "in place of Mo", "r²SCAN": {"site_without_the_guest": {"neighbours": "14 Mo at a mean 2.91 Å", "Voronoi_volume_A3": 15.6}, "guest_off_that_site_A": 1.08, "guest_to_neighbours_A": {"Mo": [2.16, 2.32, 2.32, 2.33, 2.33]}, "guest_Voronoi_volume_A3": 14.8, "largest_move_of_the_host_A": 0.09, "guest_Bader_charge_e": -0.79}}, {"form": "interstitial", "r²SCAN": {"nearest_site_of_the_clean_cell_A": 1.76, "guest_to_neighbours_A": {"Mo": [2.03, 2.03, 2.03, 2.03]}, "guest_Voronoi_volume_A3": 11.0, "largest_move_of_the_host_A": 0.28, "guest_Bader_charge_e": -0.82, "above_the_lowest_eV": 0.34}}], "at_the_boundary": [{"form": "interstitial, 0.5 Å from the plane", "such_places_per_nm2": 7.9, "r²SCAN": {"nearest_site_of_the_clean_cell_A": 1.87, "guest_to_neighbours_A": {"Mo": [2.14, 2.18, 2.25, 2.38, 2.48, 2.58]}, "guest_Voronoi_volume_A3": 12.7, "largest_move_of_the_host_A": 0.29, "guest_Bader_charge_e": -0.82, "segregation_energy_eV": -2.42}}, {"form": "interstitial, 0.7 Å from the plane", "such_places_per_nm2": 7.9, "r²SCAN": {"nearest_site_of_the_clean_cell_A": 1.86, "guest_to_neighbours_A": {"Mo": [2.14, 2.17, 2.18, 2.23, 2.31]}, "guest_Voronoi_volume_A3": 12.8, "largest_move_of_the_host_A": 0.33, "guest_Bader_charge_e": -0.82, "segregation_energy_eV": -2.34}}, {"form": "interstitial, 1.6 Å from the plane", "such_places_per_nm2": 7.9, "r²SCAN": {"nearest_site_of_the_clean_cell_A": 1.41, "guest_to_neighbours_A": {"Mo": [2.13, 2.15, 2.17, 2.19]}, "guest_Voronoi_volume_A3": 12.8, "largest_move_of_the_host_A": 0.84, "guest_Bader_charge_e": -0.82, "segregation_energy_eV": -1.86}}, {"form": "in place of Mo, 1.3 Å from the plane", "such_places_per_nm2": 7.9, "r²SCAN": {"site_without_the_guest": {"neighbours": "9 Mo at a mean 2.78 Å", "Voronoi_volume_A3": 16.4}, "guest_off_that_site_A": 0.99, "guest_to_neighbours_A": {"Mo": [2.1, 2.13, 2.16]}, "guest_Voronoi_volume_A3": 16.2, "largest_move_of_the_host_A": 0.29, "guest_Bader_charge_e": -0.79, "segregation_energy_eV": -1.7}}, {"form": "interstitial, 1.4 Å from the plane", "such_places_per_nm2": 7.9, "r²SCAN": {"nearest_site_of_the_clean_cell_A": 1.43, "guest_to_neighbours_A": {"Mo": [2.1, 2.17, 2.21, 2.29, 2.52]}, "guest_Voronoi_volume_A3": 12.7, "largest_move_of_the_host_A": 0.85, "guest_Bader_charge_e": -0.82, "segregation_energy_eV": -1.69}}, {"form": "interstitial, 2.0 Å from the plane", "such_places_per_nm2": 7.9, "r²SCAN": {"nearest_site_of_the_clean_cell_A": 1.31, "guest_to_neighbours_A": {"Mo": [2.13, 2.15, 2.2, 2.31, 2.46]}, "guest_Voronoi_volume_A3": 13.3, "largest_move_of_the_host_A": 0.99, "guest_Bader_charge_e": -0.82, "segregation_energy_eV": -1.62}}], "lowest_form": {"segregation_energy_eV": {"r²SCAN": -2.42, "PBEsol": -2.28, "RPBE": -2.11}, "agreement": "The methods agree on the sign. In r²SCAN, PBEsol and RPBE the boundary binds the guest. They span 0.31 eV, or 13% of the largest."}, "cohesion": {"method": "The cell is parted at the weakest cut that was found for the clean boundary (others may be as weak) by 13 Å of vacuum, with a dipole correction, and relaxed. The change in the work of separation is the guest's energy on the faces less that in its lowest form at the boundary (Rice and Wang's measure), so a positive one strengthens it and a negative one embrittles it. This is ideal brittle parting, with no plasticity, and it matters only as far as the guest gathers there. r²SCAN relaxed 4 of the potential's forms on the faces.", "lab_check": "This sort passed its lab check, of the sign of a guest's effect on cohesion in metals. Most of those measurements are loose, and the size of the change is unchecked.", "with_the_guest_in_its_lowest_form_on_or_just_under_either_face": {"form": "added, 1.6 Å beyond the outermost plane of a face", "r²SCAN": {"guest_to_neighbours_A": {"Mo": [2.09, 2.09]}, "largest_move_of_the_host_A": 0.13, "guest_Bader_charge_e": -0.73, "change_in_work_function_eV": 0.16, "segregation_energy_eV": -5.97}, "change_in_work_of_separation_eV_per_guest": {"r²SCAN": -3.56, "PBEsol": -3.63, "RPBE": -3.73}, "at_this_coverage": {"r²SCAN": {"J_m2": -0.56, "percent_of_the_clean_work": -12.4}}, "agreement": "The methods agree on the sign. In r²SCAN, PBEsol and RPBE it lowers the work of separation of the boundary. They span 0.17 eV, or 5% of the largest."}, "with_the_guest_left_where_that_cut_finds_it": {"form": "added, 0.8 Å beyond the outermost plane of a face", "r²SCAN": {"guest_to_neighbours_A": {"Mo": [2.13, 2.24, 2.36]}, "largest_move_of_the_host_A": 0.13, "guest_Bader_charge_e": -0.75, "change_in_work_function_eV": 0.0, "segregation_energy_eV": -5.34}, "change_in_work_of_separation_eV_per_guest": {"r²SCAN": -2.92, "PBEsol": -3.01, "RPBE": -3.06}, "at_this_coverage": {"r²SCAN": {"J_m2": -0.46, "percent_of_the_clean_work": -10.2}}, "agreement": "The methods agree on the sign. In r²SCAN, PBEsol and RPBE it lowers the work of this parting, which isn't the easiest. They span 0.14 eV, or 5% of the largest."}}, "structure": {"about": "The lowest form at the boundary, relaxed in r²SCAN, in Å, from the guest outwards. The boundary is normal to z.", "cell": [[10.915, 0.0, 0.0], [-4.548, 9.276, 0.0], [0.0, 0.0, 25.211]], "atoms": "F 0.00 0.00 0.00; Mo 1.23 -0.40 -1.70; Mo 0.76 -0.72 1.91; Mo -0.34 1.84 1.26; Mo -1.74 -0.43 -1.58; Mo -0.08 -2.47 0.08; Mo 0.40 2.25 -1.18; Mo -2.05 -0.70 1.86; Mo 2.43 1.76 1.23; Mo -2.37 2.19 -1.15; Mo 2.65 -2.40 0.08; Mo -2.81 -2.40 0.09; Mo -3.06 1.71 1.20; Mo -0.67 1.36 -3.50; Mo -0.79 -2.99 -2.27; Mo 3.44 -0.69 1.80; Mo 3.09 2.18 -1.14; Mo -1.14 1.07 3.65; Mo 3.82 -0.37 -1.49; Mo 1.60 1.07 3.65; Mo 0.21 -1.12 -4.04; Mo -1.10 -3.26 2.42; Mo 1.95 -2.98 -2.27; Mo 2.07 1.34 -3.52; Mo 1.63 -3.24 2.42; Mo -0.21 -1.44 4.25; Mo -1.14 4.34 0.38; Mo -4.33 -0.35 -1.49; Mo 1.59 4.34 0.34; Mo 0.66 3.59 2.95; Mo -2.53 -1.12 -4.02; Mo 1.14 3.88 -2.86; Mo -3.40 1.37 -3.51; Mo -2.08 3.58 2.94; Mo -1.58 3.89 -2.87; Mo -4.75 -0.70 1.80; Mo -3.53 -3.00 -2.25; Mo 2.96 -1.13 -4.07; Mo 2.53 -1.45 4.27; Mo -2.95 -1.44 4.24; Mo -3.87 1.07 3.65; Mo -3.83 -3.26 2.41; Mo -5.10 2.20 -1.16; Mo 3.39 3.57 2.93; Mo 4.33 1.06 3.64; Mo -3.87 4.36 0.34; Mo 5.38 -2.40 0.07; Mo 4.35 -3.25 2.41; Mo 4.67 -2.96 -2.26; Mo 1.13 -3.62 -4.71; Mo 1.15 0.66 -5.94; Mo -5.76 1.71 1.19; Mo -0.24 2.85 5.45; Mo -1.60 -3.62 -4.71; Mo 0.70 0.33 6.11; Mo -1.58 0.66 -5.94; Mo 0.22 3.16 -5.33; Mo 0.70 -3.94 4.86; Mo -2.03 0.33 6.11; Mo -4.31 3.89 -2.87; Mo -2.02 -3.94 4.85; Mo 2.50 2.85 5.45; Mo -4.80 3.57 2.93; Mo -2.51 3.16 -5.33; Mo -0.70 -1.83 -6.53; Mo -2.97 2.85 5.45; Mo 2.95 3.17 -5.33; Mo 5.24 -1.44 4.25; Mo 3.43 0.33 6.11; Mo 5.66 -1.11 -4.02; Mo 2.03 -1.83 -6.53; Mo 3.87 -3.62 -4.71; Mo 3.88 0.66 -5.94; Mo 3.43 -3.94 4.85; Mo -1.15 -2.16 6.71; Mo -6.12 1.35 -3.50; Mo 1.58 -2.16 6.70; Mo -4.31 0.66 -5.93; Mo -3.43 -1.83 -6.52; Mo -4.76 0.33 6.11; Mo -6.60 4.33 0.34; Mo -3.88 -2.16 6.70; Mo -5.24 3.16 -5.33; Mo -0.70 2.46 -7.78; Mo 4.31 -2.16 6.70; Mo -1.13 2.11 7.92; Mo 4.77 -1.83 -6.54; Mo 1.60 2.11 7.92; Mo -5.69 2.85 5.44; Mo 0.22 -0.04 -8.39; Mo 0.24 -4.34 -7.19; Mo 2.03 2.46 -7.78; Mo -7.04 3.89 -2.87; Mo -0.20 -0.40 8.62; Mo 0.68 4.61 7.30; Mo -2.51 -0.04 -8.38; Mo -2.49 -4.34 -7.19; Mo 6.16 -3.94 4.85; Mo -3.43 2.46 -7.78; Mo 6.59 -3.61 -4.72; Mo -2.05 4.61 7.30; Mo 2.95 -0.05 -8.38; Mo 2.97 -4.34 -7.19; Mo 2.53 -0.40 8.62; Mo -3.86 2.11 7.91; Mo -2.93 -0.40 8.62; Mo 4.33 2.11 7.92; Mo 1.14 -2.55 -9.00; Mo -1.59 -2.55 -8.99; Mo 0.66 -2.86 9.13; Mo -2.07 -2.86 9.13; Mo -4.78 4.61 7.30; Mo -5.23 -0.05 -8.38; Mo 5.26 -0.40 8.62; Mo 3.87 -2.55 -8.99; Mo 5.69 -4.34 -7.19; Mo 3.38 -2.86 9.13; Mo -6.16 2.46 -7.78; Mo 1.11 1.77 -10.21; Mo 0.78 1.46 10.35; Mo -0.24 3.87 9.74; Mo -1.62 1.77 -10.21; Mo 0.25 4.23 -9.70; Mo -1.94 1.46 10.35; Mo 2.49 3.87 9.74; Mo -2.48 4.23 -9.70; Mo -0.70 -0.78 -10.82; Mo -2.97 3.87 9.74; Mo 2.98 4.23 -9.70; Mo 3.51 1.46 10.35; Mo 2.03 -0.78 -10.82; Mo 3.84 1.77 -10.21; Mo -4.35 1.77 -10.21; Mo -1.13 -1.17 11.17; Mo 1.60 -1.17 11.17; Mo 6.11 -2.86 9.13; Mo -3.43 -0.78 -10.83; Mo -7.50 4.61 7.30; Mo 6.60 -2.55 -8.99; Mo -4.67 1.46 10.35; Mo -5.21 4.23 -9.70; Mo 4.76 -0.78 -10.82; Mo 0.33 -3.18 -11.43; Mo -3.86 -1.17 11.17; Mo -5.70 3.87 9.74; Mo 4.33 -1.17 11.17; Mo -0.36 -3.72 11.45; Mo -2.40 -3.18 -11.43; Mo 3.06 -3.18 -11.43; Mo 2.37 -3.72 11.45; Mo -3.09 -3.72 11.45; Mo 0.09 0.92 -12.53; Mo -0.67 3.46 -12.25; Mo -2.64 0.92 -12.53; Mo 2.82 0.92 -12.53; Mo 2.05 3.46 -12.25; Mo 5.10 -3.72 11.45; Mo -3.40 3.46 -12.25; Mo 5.79 -3.18 -11.43; Mo -5.36 0.92 -12.53; Mo -6.13 3.46 -12.25"}, "run_times": ["relaxations with the learned potential PET-MAD, which propose the guest's sites, 3 runs (128 to 160 atoms): 80 to 370 s each on 16 vCPUs (AMD EPYC).", "r²SCAN relaxation, 3 runs (128 to 129 atoms): 215 to 326 s each on 8 vCPUs (AMD EPYC).", "r²SCAN relaxation, in which at least one calculation stopped for want of memory: 594 s on 8 vCPUs (AMD EPYC).", "r²SCAN relaxation, 12 runs (129 to 161 atoms): 245 to 1,055 s each on 16 vCPUs (AMD EPYC, Intel Xeon).", "r²SCAN single point, with a search for lower electronic states, in the DFT code, 4 runs (128 to 160 atoms): 343 to 1,454 s each on 16 vCPUs (AMD EPYC).", "PBEsol stresses of the perfect crystal, for its lattice, in the DFT code (1 atoms): 5 s on 16 vCPUs (AMD EPYC).", "PBEsol single point, with a search for lower electronic states, in the DFT code, 7 runs (128 to 161 atoms): 28 to 46 s each on one H200.", "RPBE stresses of the perfect crystal, for its lattice, in the DFT code (1 atoms): 4 s on 16 vCPUs (AMD EPYC).", "RPBE single point, with a search for lower electronic states, in the DFT code, 7 runs (128 to 161 atoms): 18 to 55 s each on one H200.", "r²SCAN relaxation, 9 runs (160 to 161 atoms): 15 to 35 s each on one H200.", "r²SCAN single point, with a search for lower electronic states, in the DFT code, 9 runs (160 to 161 atoms): 49 to 108 s each on one H200."]}